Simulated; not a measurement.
{"series": "Local modes of Si_Ga–O_i in crystalline InGaZnO₄, with Ga and Zn ordered in rows, by charge", "what_changes": "the charge", "about": "These values are gathered from the members' own records, and the series may have further members that aren't given here. A pair of members is compared in the methods that have both. The methods disagree on it if two put it in opposite orders, each by more than any stated margin, and it's otherwise too close to tell if one is within that margin. Signs are counted likewise. A percentage is null where the mean size is within the margin. Agreement between methods doesn't show that they're right.", "quantities": [{"quantity": "the harmonic wavenumber of the highest local vibrational mode of the defect's light atoms and their neighbours, in cm⁻¹", "methods_and_checks": ["Plane-wave PAW DFT in VASP, by finite displacements, in cells of 64 to 224 sites. Each method relaxes the defect itself, on one fixed lattice. A mode counts as local only outside the host's phonon bands, so a defect with none may still vibrate faster than one whose mode lies in a gap between them. Another method's value is for the mode that is highest in r²SCAN, though it may not be that method's own highest. It's r²SCAN's value times their ratio, which may be from a smaller cell or fewer k-points. A small v is a vacancy. For modes of heavier atoms, r²SCAN passed a check against 45 measured lines in semiconductors, with none in an oxide. It found no mode for one. Its harmonic values of the rest were 2.0% off on average and 9% at worst, and its changes between defects in one host were 8% off, with the right sign in 269 of the 270 that were over 3%. HSE06 was about 2% off, and PBEsol and RPBE 3 to 4% too low."], "members": [{"member": "-1", "note": "In r²SCAN it lies 32% above the host's phonon bands. The light atom with the largest share is O (57%), which is nearest to Si at 1.70 Å and Ga at 1.85 Å.", "r²SCAN": 921.0, "HSE06": 929.0, "PBEsol": 890.0, "RPBE": 909.0}, {"member": "+1", "note": "In r²SCAN it lies 45% above the host's phonon bands. The light atom with the largest share is O (47%), which is nearest to O at 1.44 Å and Si at 1.76 Å.", "r²SCAN": 1008.0, "HSE06": 1100.0, "PBEsol": 988.0, "RPBE": 973.0}], "agreement": {"margin": 10.0, "all methods": {"on_each_member's_sign": {"agree": 2, "disagree": 0}, "on_each_pair's_order": {"agree": 1, "disagree": 0}}, "HSE06 against r²SCAN": {"on_each_member's_sign": {"agree": 2, "disagree": 0}, "on_each_pair's_order": {"agree": 1, "disagree": 0}, "mean_difference": 50.0, "mean_absolute_difference_as_percent_of_the_mean_size": 5.2, "mean_absolute_difference_in_changes_between_members_as_percent_of_their_mean_size": 96.6}, "PBEsol against r²SCAN": {"on_each_member's_sign": {"agree": 2, "disagree": 0}, "on_each_pair's_order": {"agree": 1, "disagree": 0}, "mean_difference": -25.5, "mean_absolute_difference_as_percent_of_the_mean_size": 2.6, "mean_absolute_difference_in_changes_between_members_as_percent_of_their_mean_size": 12.6}, "RPBE against r²SCAN": {"on_each_member's_sign": {"agree": 2, "disagree": 0}, "on_each_pair's_order": {"agree": 1, "disagree": 0}, "mean_difference": -23.5, "mean_absolute_difference_as_percent_of_the_mean_size": 2.4, "mean_absolute_difference_in_changes_between_members_as_percent_of_their_mean_size": 26.4}}}]}